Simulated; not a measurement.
{"formula": "Mg3Au4In4", "space_group": "Immm", "property": "Bader charges", "method": {"name": "r²SCAN, with Bader's analysis of the density", "program": "our DFT code", "known_error": "In our tests on over 100 crystals, our DFT code's and VASP's mean charges of an element differed by 0.01 e in the median, and by about 0.3 e at most, in perchlorates, where our DFT code's match a calculation with all the electrons."}, "notes": ["Sites are numbered by element in the order of the structure's list, and are given only where an element's atoms differ by 0.05 e or more.", "A Bader charge is not an oxidation state: in a salt it's usually smaller, and in an alloy it also counts how the atoms share the space.", "Our own script averages the atoms' charges, and gives any maximum of the density on a bond between two like atoms of a non-metal or metalloid to those atoms.", "Electrons between the atoms, as in an electride, count as an atom's unless the density has a maximum there.", "The values leave out spin–orbit coupling."], "caution": "The crystal's structure or ground state is in some doubt; see the notes after the results.", "values": {"mean_charges_e": {"Mg": 1.59, "Au": -1.52, "In": 0.33}, "charges_of_unlike_sites_e": {"Mg1": 1.55, "Mg2": 1.61, "Au1": -1.8, "Au2": -1.25}, "mean_basin_volumes_Å3": {"Mg": 6.7, "Au": 29.7, "In": 22.1}}, "structure": {"cell": {"a": 3.329, "b": 8.222, "c": 16.625}, "sites": [["Mg", "2a", 0, 0, 0], ["Mg", "4j", 0.5, 0, 0.4066], ["Au", "4h", 0, 0.2186, 0.5], ["Au", "4i", 0, 0, 0.2656], ["In", "8l", 0, 0.308, 0.3387]], "relaxed_in": "r²SCAN", "starting_structure": "a guess, made by putting other elements into a known structure and scaling its cell"}, "ground_state": {"method": "r²SCAN", "program": "our DFT code", "energy_above_hull_meV_per_atom": 87, "magnetic_order": "none"}, "notes_on_the_results": {"notes": ["The remaining notes are on the crystal's structure and ground state.", "The crystal's relaxation moved far from the starting structure."]}, "run_times": {"this_property": ["Our DFT code, r²SCAN single point with Bader charges (11 atoms, 405 k-points): 40 s on 4 vCPUs (AMD EPYC)."]}}